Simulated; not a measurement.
{"solid": "Zr3P", "about": "A crystal that was calculated as a possible film or rival in conductors' atomic layer deposition. It may be unstable, or no solid at these temperatures. It was relaxed from a database's structure, with no shaking. No other forms were searched, so this needn't be the lowest or the usual one.", "method": "Plane-wave PAW DFT, with no Hubbard U or spin–orbit coupling. rev-vdW-DF2 made the structures, and the other functionals are single points on those. Each energy had a search for lower electronic states, and is extrapolated to no smearing. optB88-vdW is close kin to rev-vdW-DF2, so their agreement shows little, and RPBE has no dispersion, which leaves layered and molecular crystals strained or unbound. Every functional's thermal terms come from rev-vdW-DF2's harmonic phonons (by phonopy), at a fixed volume, with no electronic, magnetic or configurational entropy. Melting, sublimation and other changes of phase are ignored.", "lab_check": "This sort of solid hasn't been checked against measurements here.", "formation_in_eV_an_atom": {"from": "solid Zr and black phosphorus", "static_energy": {"rev-vdW-DF2": -0.905, "r²SCAN+rVV10": -0.974, "optB88-vdW": -0.88, "RPBE": -0.867}, "agreement_on_that": "The methods agree on the sign, and range over 0.11 eV an atom, or 12% of their mean.", "enthalpy_at_298_K": {"rev-vdW-DF2": -0.904, "r²SCAN+rVV10": -0.973, "optB88-vdW": -0.879, "RPBE": -0.866}, "free_energy_at_200_°C": {"rev-vdW-DF2": -0.88, "r²SCAN+rVV10": -0.949, "optB88-vdW": -0.855, "RPBE": -0.842}, "free_energy_at_300_°C": {"rev-vdW-DF2": -0.875, "r²SCAN+rVV10": -0.944, "optB88-vdW": -0.849, "RPBE": -0.837}, "free_energy_at_400_°C": {"rev-vdW-DF2": -0.869, "r²SCAN+rVV10": -0.939, "optB88-vdW": -0.844, "RPBE": -0.832}}, "in_rev-vdW-DF2": {"space_group": "P4_2/n (86)", "volume_in_Å³_an_atom": 19.44, "shortest_distances_in_Å": {"P–Zr": 2.679, "Zr–Zr": 2.945}, "structure": {"cell": {"a_Å": 10.787, "b_Å": 10.787, "c_Å": 5.345, "alpha": 90.0, "beta": 90.0, "gamma": 90.0}, "fractional_positions": "Zr 0.8626 0.0269 0.2789; Zr 0.4731 0.3626 0.7789; Zr 0.5269 0.6374 0.7789; Zr 0.1374 0.9731 0.2789; Zr 0.6374 0.4731 0.2211; Zr 0.0269 0.1374 0.7211; Zr 0.9731 0.8626 0.7211; Zr 0.3626 0.5269 0.2211; Zr 0.8206 0.2849 0.9848; Zr 0.2151 0.3206 0.4848; Zr 0.7849 0.6794 0.4848; Zr 0.1794 0.7151 0.9848; Zr 0.6794 0.2151 0.5152; Zr 0.2849 0.1794 0.0152; Zr 0.7151 0.8206 0.0152; Zr 0.3206 0.7849 0.5152; Zr 0.4153 0.8929 0.0385; Zr 0.6071 0.9153 0.5385; Zr 0.3929 0.0847 0.5385; Zr 0.5847 0.1071 0.0385; Zr 0.0847 0.6071 0.4615; Zr 0.8929 0.5847 0.9615; Zr 0.1071 0.4153 0.9615; Zr 0.9153 0.3929 0.4615; P 0.2937 0.5405 0.7132; P 0.9595 0.7937 0.2132; P 0.0405 0.2063 0.2132; P 0.7063 0.4595 0.7132; P 0.2063 0.9595 0.7868; P 0.5405 0.7063 0.2868; P 0.4595 0.2937 0.2868; P 0.7937 0.0405 0.7868"}, "phonons": {"atoms_in_the_supercell": 64, "highest_in_cm⁻¹_with_no_LO–TO_splitting": 331, "zero_point_energy_in_eV_an_atom": 0.035, "entropy_at_298_K_in_J/K_a_mole_of_formula_units": 121.5}}, "run_times": ["rev-vdW-DF2 relaxation of a crystal (32 atoms): 32 s on 16 vCPUs (Intel Xeon).", "rev-vdW-DF2 single point, with a search for lower electronic states (32 atoms): 97 s on 16 vCPUs (Intel Xeon).", "r²SCAN+rVV10 single point, with a search for lower electronic states (32 atoms): 106 s on 16 vCPUs (AMD EPYC).", "optB88-vdW single point, with a search for lower electronic states (32 atoms): 74 s on 16 vCPUs (AMD EPYC).", "RPBE single point, with a search for lower electronic states (32 atoms): 54 s on 16 vCPUs (AMD EPYC).", "rev-vdW-DF2 forces for phonopy's finite displacements, in the DFT code (64 atoms): 816 s on 16 vCPUs (Intel Xeon)."]}